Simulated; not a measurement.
{"formula": "La6MgGe2Se14", "space_group": "P3", "property": "Bader charges", "method": {"name": "r²SCAN+rVV10, with Bader's analysis of the density", "program": "our DFT code", "known_error": "In our tests on over 100 crystals, our DFT code's and VASP's mean charges of an element differed by 0.01 e in the median, and by about 0.3 e at most, in perchlorates, where our DFT code's match a calculation with all the electrons."}, "notes": ["Sites are numbered by element in the order of the structure's list, and are given only where an element's atoms differ by 0.05 e or more.", "A Bader charge is not an oxidation state: in a salt it's usually smaller, and in an alloy it also counts how the atoms share the space.", "Our own script averages the atoms' charges, and gives any maximum of the density on a bond between two like atoms of a non-metal or metalloid to those atoms.", "The remaining notes are on the crystal's structure and ground state.", "The gap in r²SCAN+rVV10 is typically 20 to 30% too narrow, by our tests."], "values": {"mean_charges_e": {"La": 1.86, "Mg": 1.67, "Ge": 1.04, "Se": -1.07}, "charges_of_unlike_sites_e": {"Se1": -0.91, "Se2": -0.93, "Se3": -1.29, "Se4": -0.9, "Se5": -1.29, "Se6": -0.89}, "mean_basin_volumes_Å3": {"La": 21.6, "Mg": 6.1, "Ge": 14.5, "Se": 31.8}}, "structure": {"cell": {"a": 10.759, "c": 6.089}, "sites": [["La", "3d", 0.1294, 0.3574, 0], ["La", "3d", 0.3571, 0.2267, 0.4944], ["Mg", "1a", 0, 0, 0.7634], ["Ge", "1b", "1/3", "2/3", 0.4156], ["Ge", "1c", "2/3", "1/3", 0.9076], ["Se", "1b", "1/3", "2/3", 0.7956], ["Se", "1c", "2/3", "1/3", 0.2884], ["Se", "3d", 0.0915, 0.2482, 0.524], ["Se", "3d", 0.1016, 0.5823, 0.2638], ["Se", "3d", 0.2481, 0.159, 0.0045], ["Se", "3d", 0.5199, 0.1012, 0.758]], "relaxed_in": "r²SCAN+rVV10", "starting_structure": "a guess, made by putting other elements into another crystal's structure, and relaxing or resizing it with learned potentials"}, "ground_state": {"method": "r²SCAN+rVV10", "program": "our DFT code", "energy_above_hull_meV_per_atom": 0, "magnetic_order": "none"}, "run_times": {"this_property": ["Our DFT code, r²SCAN+rVV10 single point with Bader charges (23 atoms, 72 k-points): 33 s on 16 vCPUs (AMD EPYC)."]}}